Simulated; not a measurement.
{"material": "Fd-3m LiZn(110) on F-43m CuI(110)", "family": "metals on semiconductors and insulators", "design": {"substrate": "CuI", "film": "LiZn", "fit": 1}, "method": "One abrupt interface between two stoichiometric slabs in vacuum, at 0 K, with the film strained to the substrate. Indices are on the axes of each space group's standard setting. Each crystal was relaxed beforehand in r²SCAN+rVV10 in VASP. The learned potential PET-MAD ranked its faces and endings, and with D3 chose the arrangement, and but for magnetic metals and some other magnets set the film's thinning and inner displacements and each slab's far face, which DFT holds as they are. r²SCAN+rVV10 in our DFT code (PAW, 480 eV, dipole correction) relaxed up to 6 Å on each side of the interface, and the same atoms of each slab alone, for up to three pairs of endings. The values are those of the pair with the highest work of separation less the cost of its two cuts, which is the potential's less what the bare slabs gain in DFT. Band edges are those of the unstrained bulk crystals in HSE06, plus any spin–orbit shift from r²SCAN in VASP, lined up by the atoms' potentials in each slab's middle, and followed to the interface along any field there.", "check_against_measurements": {"summary": "The barriers were compared with published measurements on 249 pairs, whatever face was measured and with a pair's two barriers related by its measured gap, and were 0.45 eV off for electrons and 0.53 for holes (root mean square), with the largest misses on wide gaps. Their differences between two substrates under one metal beat predicting none, though for electrons only narrowly without the gaps of over 5 eV, but those between two metals on one substrate didn't: they were 0.44 eV off against 0.38, though 70% of those measured at 0.2 eV or more had the right sign. The works were compared with those of 62 pairs, mostly from liquid drops on ceramics or glass and then raised by 28% (the median by which the solid metals' calculated surface energies exceed their liquids' measured surface tensions), and were 0.76 J/m² too high on average, most of all on nitrides, SiC and diamond, and their differences were worse than predicting none (1.04 against 0.54 J/m²). The dipole is unchecked. Where two metals' barriers were calculated to differ by 0.65 eV or more, the measured difference was typically a third of that, so a ranking of metals is the calculation's, and may not hold in real contacts. The 25 electron barriers that were calculated at 0.6 eV or less, with 1.5 eV or more for holes, were 0.5 eV too low on average. About a fifth of the library was added after this comparison: most of its magnets, ordered alloys and semimetals, every crystal of over 24 atoms, and those with Pr, Nd or a noble gas. Eleven electron barriers with those metals, seven of them Cr's, were then 0.77 eV off, or 0.43 without Cr on BN, which was 2.2 eV too low. Three more were stopped unfinished.", "properties": {"electron barrier": {"bar": "missed, with an error in a change of substrate of 0.63 eV, against a bar of 0.40 and 1.31 for predicting no change", "least_change_taken_as_resolved": "0.65 eV"}, "hole barrier": {"bar": "missed, with an error in a change of substrate of 0.80 eV, against a bar of 0.40 and 1.71 for predicting no change", "least_change_taken_as_resolved": "0.8 eV"}}, "failed": {"a barrier's change between two metals on one substrate": "an error of 0.44 eV, against a bar of 0.40 and 0.38 for predicting no change", "work of separation": "an error in a change of 1.04 J/m², against a bar of 0.45 and 0.54 for predicting no change"}}, "known_limit": "Against measurements of liquid metals on crystals with a gap, this method's works of separation did worse than predicting no change. They are those of ideal, clean faces, and can be many times the measured ones, above all on diamond, SiC and nitrides. Our DFT code often warns that a k-mesh, which is shifted off Γ, lacks the crystal's symmetry. For 107 bulk crystals with that warning, the HSE06 gaps were within 0.1 eV of VASP's. Its effect on the slabs is untested.", "warnings": ["Nothing tests how far the two crystals would react in time, or whether this interface could be grown. Other faces, endings or oxygen contents can give very different values."], "caution": "Some of these results are doubtful; see the notes after them.", "substrate": {"formula": "CuI", "space_group": "F-43m", "lattice_lengths_A": [5.985, 5.985, 5.985], "face": "(110)", "cells_in_the_ending": 1, "outer_planes_before_relaxing": "CuI, CuI at 2.1 Å", "on_the_relaxed_bare_face": "each element's outermost atom lies at a depth of 0.0 Å for I and 1.3 Å for Cu", "hse06_gap_eV": 2.56, "r2scan_rvv10_gap_without_spin_orbit_coupling_eV": 1.67, "spin_orbit_coupling_included": true, "bare_ionisation_energy_eV": 5.44, "bare_electron_affinity_eV": 2.89}, "film": {"formula": "LiZn", "space_group": "Fd-3m", "lattice_lengths_A": [6.076, 6.076, 6.076], "face": "(110)", "cells_in_the_ending": 1, "outer_planes_before_relaxing": "Li₂Zn₂, Li₂Zn₂ at 2.1 Å", "on_the_relaxed_bare_face": "each element's outermost atom lies at a depth of 0.0 Å for Li and 0.3 Å for Zn", "note": "The lattice lengths are the unstrained crystal's, and the bare levels the strained film's.", "bare_work_function_eV": 4.02}, "fit": "1 cell of LiZn(110) on 1 of CuI(110), with [1-10] along [1-10], in 25.3 Å² and 42 atoms; the film is strained by −1.5% and −1.5% in the plane and +0.6% along its normal", "values": {"electron_barrier_eV": 1.36, "hole_barrier_eV": 1.2, "work_of_separation_J_per_m2": 1.15, "shortest_distance_across_A": 2.4, "interface_dipole_eV": -0.22}, "standard_errors": {}, "definitions": {"electron_barrier_eV": "The substrate's conduction edge less the Fermi level.", "hole_barrier_eV": "The Fermi level less the substrate's valence edge.", "work_of_separation_J_per_m2": "The energy to part the interface into two relaxed slabs, with the film still strained.", "shortest_distance_across_A": "The shortest distance between an atom of the substrate and one of the film.", "interface_dipole_eV": "How far joining raises the film's levels against the substrate's, from where a common vacuum level puts them."}, "search": ["the learned potential PET-MAD, with D3's dispersion, relaxed 32 placings, and has a work of separation of 1.21 J/m² for this one", "CuI ends, before relaxing and in one cell of its face, in CuI, CuI at 2.1 Å", "LiZn ends, before relaxing and in one cell of its face, in Li₂Zn₂, Li₂Zn₂ at 2.1 Å"], "other_endings": [], "bonding": "shortest distance across 2.40 Å (Zn–Cu, the film's atom first); contacts within 1.17 times their covalent radii and 0.7 Å of both atoms' shortest: Zn–Cu 11.8 per nm² at 2.40–2.85 Å, Li–Cu 3.9 per nm² at 2.51 Å, Li–I 11.8 per nm² at 2.72–2.83 Å", "structure": {"cell_A": [[4.232, 0.0, 0.0], [0.0, 5.985, 0.0], [0.0, 0.0, 43.2]], "symbols": "Cu I Cu I Cu I Cu I Cu I Cu I Cu I Cu I Cu I Li Li Zn Zn Li Li Zn Zn Li Li Zn Zn Li Li Zn Zn Li Li Zn Zn Li Li Zn Zn", "substrate_atoms": 18, "positions_from_the_learned_potential_A": [[4.21, 0.67, 7.81], [2.1, 1.43, 6.61], [2.14, 2.72, 8.8], [0.01, 4.35, 8.93], [0.01, 5.94, 10.93], [2.12, 1.45, 11.05], [2.12, 2.99, 13.13], [0.0, 4.49, 13.13], [0.0, 0.0, 15.24], [2.12, 1.5, 15.24], [2.12, 2.99, 17.36], [0.0, 4.49, 17.36], [0.02, 0.01, 19.45], [2.13, 1.49, 19.46], [2.08, 3.03, 21.62], [4.2, 4.45, 21.57], [1.29, 4.31, 23.94], [2.06, 1.19, 23.43], [1.97, 3.69, 36.59], [4.08, 5.38, 36.59], [4.08, 2.18, 36.33], [1.97, 0.9, 36.33], [4.08, 0.73, 34.23], [1.97, 2.35, 34.24], [1.97, 5.26, 34.39], [4.08, 3.82, 34.39], [1.97, 3.82, 32.2], [4.09, 5.25, 32.19], [4.08, 2.31, 32.22], [1.97, 0.77, 32.22], [4.08, 0.84, 30.06], [1.97, 2.26, 30.15], [1.96, 5.3, 30.1], [4.08, 3.78, 30.04], [1.97, 3.69, 28.13], [4.05, 5.38, 27.92], [4.07, 2.25, 27.76], [1.94, 0.83, 27.99], [4.12, 0.62, 25.09], [1.94, 2.38, 25.8], [1.95, 5.16, 26.11], [4.04, 3.9, 25.85]], "relaxed_positions_A": [[4.21, 0.67, 7.81], [2.1, 1.43, 6.61], [2.14, 2.72, 8.8], [0.01, 4.35, 8.93], [0.01, 5.94, 10.93], [2.12, 1.45, 11.05], [2.12, 2.99, 13.13], [0.0, 4.49, 13.13], [0.0, 0.0, 15.24], [2.12, 1.5, 15.24], [2.12, 2.99, 17.36], [0.0, 4.49, 17.36], [0.02, 0.01, 19.47], [2.13, 1.5, 19.46], [2.1, 3.08, 21.58], [4.21, 4.51, 21.6], [1.66, 3.94, 24.07], [2.03, 1.26, 23.42], [1.91, 3.7, 36.69], [4.03, 5.39, 36.69], [4.03, 2.19, 36.43], [1.91, 0.91, 36.43], [4.03, 0.74, 34.34], [1.91, 2.36, 34.34], [1.91, 5.27, 34.49], [4.03, 3.83, 34.49], [1.91, 3.83, 32.3], [4.03, 5.26, 32.29], [4.03, 2.32, 32.32], [1.91, 0.78, 32.32], [4.03, 0.85, 30.08], [1.91, 2.26, 30.23], [1.91, 5.33, 30.2], [4.03, 3.78, 30.09], [1.91, 3.73, 28.21], [4.01, 5.35, 27.88], [4.02, 2.29, 27.77], [1.9, 0.8, 28.06], [4.08, 0.66, 25.13], [1.91, 2.29, 25.94], [1.91, 5.19, 26.1], [3.99, 3.87, 25.71]], "largest_force_eV_per_A": 0.035}, "notes_on_the_results": {"warnings": ["The joined cell has rearranged, moving an atom of Cu in CuI by 2.7 Å, and another search could end elsewhere.", "Alone, the slab of CuI has rearranged, moving an atom of Cu by 1.4 Å. Its bare levels are that slab's, and the work is measured against it."]}, "run_times": ["structure search with the learned potential PET-MAD and D3 (42 atoms): 113 s on 16 vCPUs (Intel Xeon).", "r²SCAN+rVV10 potentials and edges of a bulk crystal in our DFT code (2 atoms): 13 s on 16 vCPUs (Intel Xeon).", "HSE06 band edges of a bulk crystal in our DFT code (2 atoms): 7 s on 16 vCPUs (AMD EPYC).", "r²SCAN+rVV10 relaxation of a slab in our DFT code, 3 runs (18 to 42 atoms): 31 to 164 s each on 16 vCPUs (AMD EPYC).", "r²SCAN+rVV10 single point of a slab in our DFT code, 3 runs (18 to 42 atoms): 19 to 63 s each on 16 vCPUs (AMD EPYC)."]}